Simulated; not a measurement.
{"reaction": "WCl6 + SiHCl → W(SiHCl2)Cl5", "what": "Insertion in the gas: SiHCl inserts into the W–Cl bond.", "about": "One reaction of two uncharged molecules in the gas. The first is a precursor for atomic layer or chemical vapour deposition, a fragment of one or the product of its earlier exchanges, and the other a co-reactant, etchant, by-product or radical that it may meet. Such reactions run where doses overlap, and are only analogues of those on a surface. The reaction was listed by rule, so the same pair may react faster in another way, and its molecules may never have been made. Each is taken as a monomer, though some, such as BH3 and many of Al's, dimerise. Formulas show which atoms are joined, and no multiple bonds.", "method": {"program": "PySCF 2.15.1, in Gaussian basis sets with density fitting. Elements beyond Kr have scalar-relativistic core potentials, and lighter ones no relativity.", "search": "The learned potential OrbMol-v2 searched each molecule's shapes, conformers and spins. It sought the path from random guesses with the bonds half made, and by drawing the free molecules together, and followed each saddle down on both sides. Isomers of one complex are taken to interconvert freely.", "structures": "The lowest few forms of each molecule and the lowest path's saddles were relaxed in ωB97X-D3(BJ), in def2-TZVP with def2-SVP on C and H. So were that path's intermediates, and the reactants' complex and the deepest one where the potential binds them by over 34 kJ/mol, in one whole spin. That functional also gave the harmonic vibrations (by finite differences), the dipoles, the Mayer bond orders and the Hirshfeld charges, whose free atoms are spherical, spin-restricted Hartree–Fock ones."}, "no_result": "No minimum was found in which W(SiHCl2)Cl5 stays as it's written. In ωB97X-D3(BJ) its one start relaxed to a form in which a new Cl–Si bond has formed. So no path was sought.", "run_times": ["search over shapes, conformers and spins, with the learned potential OrbMol-v2, 3 runs (3 to 10 atoms): 14 to 38 s each on 4 vCPUs (AMD EPYC).", "ωB97X-D3(BJ) relaxations and vibrations, and single points in four functionals, in PySCF (7 atoms): 543 s on 8 vCPUs (AMD EPYC).", "ωB97X-D3(BJ) relaxations and vibrations, and single points in four functionals, in PySCF (3 atoms): 33 s on 4 vCPUs (AMD EPYC).", "ωB97X-D3(BJ) relaxations and vibrations, and single points in four functionals, in PySCF (10 atoms): 892 s on 16 vCPUs (AMD EPYC)."]}